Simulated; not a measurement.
{"material": "amorphous La₅₁Si₃₄Al₉Sc₆ oxide", "family": "silicate, aluminate and oxynitride glasses", "design": {"Al": 9, "Mg": 0, "Sr": 0, "La": 51, "Y": 0, "Sc": 6, "Ta": 0, "Ti": 0, "nitrogen": 0}, "nominal_atomic_percent": {"La": 19.1, "Si": 12.73, "Al": 3.37, "Sc": 2.25, "O": 62.55}, "method": "One small cell of this glass, which a learned potential quenched from the melt. r²SCAN in the DFT code relaxed the atoms without spin, in a cell whose volume the potential had set, and HSE06 was run on the result. A gap lies between a cell's highest filled and lowest empty levels at Γ, so tail and defect states count. The formation energy is from the elements' crystals and O₂ and N₂ molecules, with no correction. The quench is many orders of magnitude faster than any real melt's, and the glass has no hydrogen or pores, so a deposited film may be denser or lighter. This composition may crystallise or unmix when it is really melted.", "check_against_measurements": "None of these values has been checked against measurements.", "atoms_in_the_cell": {"Al": 2, "La": 16, "O": 50, "Sc": 2, "Si": 10}, "shows_crystalline_order": false, "formation_energy_ev_per_atom": -3.451, "r2scan_gap_ev": 4.406, "hse06_gap_ev": 5.514, "relaxation": {"converged": true, "steps": 7, "energy_change_ev": -0.158, "largest_force_left_ev_per_angstrom": 0.04}, "structure_from_the_learned_potential": {"cubic_cell_side_angstrom": 10.587, "positions_angstrom": {"Al": [[2.669, 0.356, 3.043], [4.253, 4.27, 8.581]], "La": [[9.724, 1.006, 2.151], [1.446, 6.573, 3.886], [1.698, 9.141, 0.588], [3.618, 2.788, 0.805], [3.802, 1.047, 7.919], [4.507, 6.265, 1.401], [0.364, 5.261, 0.592], [8.716, 4.469, 4.17], [9.52, 7.124, 7.47], [8.239, 7.611, 2.141], [10.229, 0.008, 7.442], [5.459, 9.985, 1.44], [1.043, 4.09, 6.854], [4.945, 7.78, 4.842], [4.602, 3.908, 5.087], [5.589, 8.332, 8.972]], "O": [[8.316, 0.648, 10.579], [6.901, 3.031, 5.36], [2.033, 4.246, 4.686], [10.533, 2.304, 8.424], [8.922, 8.974, 5.924], [0.044, 2.889, 3.503], [3.803, 6.207, 3.681], [1.856, 10.564, 6.625], [7.229, 8.844, 0.245], [0.969, 8.418, 7.693], [9.714, 9.164, 0.851], [6.971, 5.531, 1.662], [8.498, 0.854, 5.597], [10.488, 5.075, 8.677], [5.185, 5.195, 7.366], [7.909, 5.255, 7.422], [0.609, 0.18, 9.731], [6.46, 5.691, 5.151], [1.986, 4.182, 2.091], [7.726, 3.884, 10.097], [6.007, 1.157, 3.414], [6.533, 7.477, 6.981], [1.126, 10.222, 2.697], [4.062, 10.17, 3.936], [5.032, 2.801, 9.164], [5.229, 3.597, 2.772], [9.863, 5.936, 2.748], [10.499, 5.899, 5.705], [3.704, 9.04, 7.596], [2.503, 8.094, 5.459], [8.791, 6.276, 10.569], [7.711, 2.061, 7.837], [3.526, 4.841, 10.104], [4.704, 1.441, 5.773], [8.872, 9.207, 8.796], [6.385, 9.951, 5.236], [5.915, 8.069, 2.763], [2.346, 2.084, 9.547], [5.96, 1.87, 1.03], [3.315, 0.391, 1.379], [4.128, 8.342, 0.324], [5.568, 0.114, 9.336], [1.641, 7.021, 1.437], [7.947, 2.75, 2.656], [3.244, 3.541, 7.273], [9.349, 3.211, 6.263], [6.136, 6.139, 9.917], [8.368, 9.849, 3.425], [2.654, 2.051, 3.468], [0.213, 2.543, 0.509]], "Sc": [[8.919, 3.774, 8.461], [6.713, 1.781, 9.68]], "Si": [[6.553, 5.861, 6.783], [7.393, 5.414, 0.076], [1.6, 3.304, 3.416], [5.262, 0.456, 4.66], [7.991, 2.289, 6.247], [0.762, 1.805, 9.768], [6.378, 2.491, 2.485], [8.06, 9.954, 4.998], [2.254, 8.956, 6.82], [8.592, 9.637, 10.337]]}}, "structure_relaxed_by_dft": {"cubic_cell_side_angstrom": 10.587, "positions_angstrom": {"Al": [[2.654, 0.335, 3.014], [4.266, 4.279, 8.574]], "La": [[9.726, 0.993, 2.116], [1.442, 6.575, 3.922], [1.747, 9.119, 0.551], [3.577, 2.782, 0.774], [3.836, 1.051, 7.893], [4.546, 6.258, 1.463], [0.392, 5.264, 0.606], [8.697, 4.469, 4.139], [9.525, 7.101, 7.476], [8.266, 7.607, 2.155], [10.178, 0.007, 7.476], [5.468, 9.98, 1.447], [1.018, 4.028, 6.841], [4.935, 7.807, 4.892], [4.574, 3.974, 5.088], [5.59, 8.307, 8.994]], "O": [[8.311, 0.626, 0.009], [6.892, 3.023, 5.361], [2.037, 4.207, 4.692], [10.534, 2.316, 8.443], [8.887, 8.966, 5.867], [0.046, 2.901, 3.465], [3.828, 6.171, 3.806], [1.827, 10.579, 6.657], [7.227, 8.818, 0.271], [0.958, 8.415, 7.704], [9.712, 9.154, 0.863], [7.04, 5.515, 1.708], [8.515, 0.872, 5.583], [10.467, 5.094, 8.638], [5.173, 5.234, 7.342], [7.901, 5.251, 7.439], [0.569, 0.181, 9.743], [6.497, 5.709, 5.151], [2.018, 4.23, 2.111], [7.755, 3.895, 10.108], [5.973, 1.161, 3.364], [6.554, 7.474, 7.003], [1.125, 10.184, 2.679], [4.038, 10.171, 3.945], [5.059, 2.802, 9.123], [5.229, 3.624, 2.766], [9.91, 5.94, 2.779], [10.509, 5.88, 5.711], [3.683, 9.046, 7.638], [2.486, 8.117, 5.487], [8.822, 6.284, 0.009], [7.714, 2.051, 7.833], [3.511, 4.823, 10.087], [4.659, 1.486, 5.715], [8.839, 9.184, 8.815], [6.36, 9.999, 5.226], [5.873, 8.013, 2.768], [2.365, 2.023, 9.498], [5.928, 1.902, 1.0], [3.314, 0.338, 1.361], [4.154, 8.314, 0.344], [5.58, 0.121, 9.346], [1.691, 7.013, 1.449], [7.934, 2.731, 2.624], [3.249, 3.583, 7.252], [9.335, 3.219, 6.247], [6.154, 6.131, 9.976], [8.326, 9.899, 3.393], [2.621, 2.037, 3.38], [0.325, 2.545, 0.52]], "Sc": [[8.913, 3.797, 8.467], [6.705, 1.774, 9.68]], "Si": [[6.564, 5.869, 6.783], [7.428, 5.418, 0.114], [1.605, 3.311, 3.396], [5.233, 0.489, 4.628], [7.984, 2.291, 6.245], [0.784, 1.789, 9.757], [6.355, 2.504, 2.457], [8.039, 9.992, 4.972], [2.241, 8.983, 6.846], [8.584, 9.613, 10.357]]}}, "run_times": ["a learned potential's quench at 7 K/ps in LAMMPS, 4 melts to a run, 4 runs (398 to 403 atoms): 2,871 to 3,697 s each on 4 vCPUs (AMD EPYC).", "a learned potential's quench of 6 small cells in LAMMPS (80 atoms): 214 s on 4 vCPUs (AMD EPYC).", "r²SCAN relaxation, 6 runs (80 to 83 atoms): 32 to 188 s each on 16 vCPUs (AMD EPYC, Intel Xeon).", "r²SCAN single point, 6 runs (80 to 83 atoms): 8 to 21 s each on 16 vCPUs (AMD EPYC, Intel Xeon).", "HSE06 single point, 6 runs (80 to 83 atoms): 17 to 57 s each on 16 vCPUs (AMD EPYC, Intel Xeon)."]}